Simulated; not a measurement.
{"reaction": "ScBr3 + HCOOH → Sc(HCOO)Br2 + HBr", "what": "Protolysis in the gas: the HCOO of HCOOH takes the place of Br on Sc, and that leaves with its H.", "abbreviations": {"HCOO": "formate"}, "about": "One reaction of two uncharged molecules in the gas. The first is a precursor for atomic layer or chemical vapour deposition, a fragment of one or the product of its earlier exchanges, and the other a co-reactant, etchant, by-product or radical that it may meet. Such reactions run where doses overlap, and are only analogues of those on a surface. The reaction was listed by rule, so the same pair may react faster in another way, and its molecules may never have been made. Each is taken as a monomer, though some, such as BH3 and many of Al's, dimerise. Formulas show which atoms are joined, and no multiple bonds.", "method": {"program": "PySCF 2.15.1, in Gaussian basis sets with density fitting. Elements beyond Kr have scalar-relativistic core potentials, and lighter ones no relativity.", "search": "The learned potential OrbMol-v2 searched each molecule's shapes, conformers and spins. It sought the path from random guesses with the bonds half made, and by drawing the free molecules together, and followed each saddle down on both sides. Isomers of one complex are taken to interconvert freely.", "structures": "The lowest few forms of each molecule and the lowest path's saddles were relaxed in ωB97X-D3(BJ), in def2-TZVP with def2-SVP on C and H. So were that path's intermediates, and the reactants' complex and the deepest one where the potential binds them by over 34 kJ/mol, in one whole spin. That functional also gave the harmonic vibrations (by finite differences), the dipoles, the Mayer bond orders and the Hirshfeld charges, whose free atoms are spherical, spin-restricted Hartree–Fock ones.", "energies": "Single points on those structures in def2-TZVPD, with no counterpoise correction. ωB97M-V is the main method, and each molecule has the spin that is lowest in it. Open shells are unrestricted, and so is a singlet saddle, pair's complex or molecule with a partly filled d shell, where ωB97X-D3(BJ) finds that lower. Those states were tested for stability only in that functional, from which the others start. The d⁰ molecules of Cr, Ru and Os were tested too, unless a doubt says otherwise, but are taken as open shells only where all four functionals prefer that by 8 kJ/mol or more, since exact exchange favours it. Other singlet molecules are restricted and untested. r²SCAN has no exact exchange, and usually puts barriers too low. Spin–orbit coupling is left out, but for the levels of free O, OH and halogen atoms, which are from separate first-order PBE0 runs in our DFT code.", "CCSD(T)": "On restricted Hartree–Fock orbitals with a frozen core, in def2-TZVPP, plus MP2's change on going to def2-QZVPP. It isn't extrapolated to a complete basis. Transition metals' outer s and p shells, and the d shells of Ga to Br and In to I, are correlated in these valence bases with no counterpoise correction, which overbinds their saddles and complexes (by up to 26 kJ/mol, or 39%, in a few tests in MP2).", "thermal_terms": "Ideal gases at 1 bar, of rigid rotors with unscaled harmonic vibrations, each in one conformer. The entropy of modes under about 100 cm⁻¹ is damped by Grimme's formula. All the methods share these terms.", "rates": "Transition-state theory from the free reactants over each saddle, with Eckart's tunnelling. That is in series with their meeting, as hard spheres 5 Å across, and with the products' parting, by detailed balance with such a meeting (or for a single product, with its falling apart at kT/h). They're forward rates, in the limit of high pressure, with any complex in a steady state. An error of 10 kJ/mol changes one eightfold at 300 °C. The shared entropies' error can be tenfold too, and isn't in the spread."}, "known_errors": ["Against measurements on small molecules, ωB97M-V missed three of our five marks. Its reaction enthalpies are off by 7 kJ/mol on average (8%) in 27 cases with no transition metal, which passed, and by 20 (24%) in 14 with one, which missed. Its 16 rates of abstraction are off threefold on average, which passed. Its 12 other rates are off twentyfold, and their changes between like cases by 106%, which missed. The worst are its only two of transition metals: Ti(NMe2)4 with NH3 is ten million times too slow, for no known reason, and Fe(CO)4 with H2, which changes spin, 20,000 times too fast. Its 20 activation energies are off by 7 kJ/mol (42%), which missed. In that order CCSD(T), which lacks that Ti case, is off by 6%, 16%, elevenfold, eightfold and 21%. Four more cases have no calculated rate. Nearly all the rates are of silanes and germanes, and none is of Mo, W, Ru, Rh or Ir, nor of an exchange between centres, a silylation, an addition to an oxo or a transfer of O.", "In 47 random cases with a rate, most of them small, a separate search from other random starts gave one over ten times higher in 1 (2%), by 300,000 times, and over ten times lower in 2.", "DFT refines only the potential's lowest saddle for a stage, unless that fails. "], "molecules": {"ScBr3": {"spin": "singlet", "reacting_bonds": ["Sc–Br 2.41 Å, order 1.12"], "charges_e": ["Sc +0.59"], "dipole_D": 0.01, "symmetry_number": 6}, "HCOOH": {"spin": "singlet", "reacting_bonds": ["H–O 0.97 Å, order 0.95"], "dipole_D": 1.52, "symmetry_number": 1}, "Sc(HCOO)Br2": {"spin": "singlet", "reacting_bonds": ["Sc–O 2.09 Å, order 0.56; summed over that group's 2 donor atoms, 1.12"], "charges_e": ["Sc +0.60"], "dipole_D": 3.3, "symmetry_number": 2}, "HBr": {"spin": "singlet", "reacting_bonds": ["H–Br 1.42 Å, order 0.99"], "dipole_D": 0.95, "symmetry_number": 1}}, "reaction_enthalpy_at_298_K_kJ_mol": {"ωB97M-V": -58.8, "PW6B95-D3(BJ)": -52.9, "PBE0-D3(BJ)": -50.5, "r²SCAN-D4": -57.0, "CCSD(T)": -63.6, "range": "13.1 kJ/mol, 23% of their mean size", "signs": "agree"}, "of_which_zero_point_kJ_mol": -11.9, "reaction_entropy_at_298_K_J_mol_K": -21.9, "ωB97M-V_reaction_free_energy_at_1_bar_kJ_mol": {"100 °C": -50.7, "200 °C": -48.8, "300 °C": -47.0, "400 °C": -45.4}, "paths": [{"whole_spin": "singlet", "tries": 192, "path": "The lowest found. A lower one may exist.", "stages": [{"saddle_between": "the reactants' complex and the products' complex, by descents in DFT", "imaginary_mode_cm-1": "266i", "enthalpy_over_the_free_reactants_at_298_K_kJ_mol": {"ωB97M-V": -63.0, "PW6B95-D3(BJ)": -58.6, "PBE0-D3(BJ)": -63.3, "r²SCAN-D4": -72.2, "CCSD(T)": -70.5, "range": "13.6 kJ/mol, 21% of their mean size", "signs": "agree"}, "of_which_zero_point_kJ_mol": -10.9, "entropy_at_298_K_J_mol_K": -159.6, "parting": ["Sc–Br 2.70 Å, order 0.50", "H–O 1.56 Å, order 0.11"], "forming": ["Sc–O 2.06 Å, order 0.59; summed over that group's 2 donor atoms, 0.84", "H–Br 1.50 Å, order 0.79"], "charge_on_the_first_reactants_atoms_e": 0.06, "structure_Å": "Sc 0.00 0.00 0.00; Br -1.22 0.78 1.93; Br 0.89 2.07 -1.48; Br 2.12 -1.05 0.52; O -1.12 -1.31 -1.13; C -1.90 -0.53 -1.77; H -2.73 -0.97 -2.34; O -1.76 0.72 -1.74; H -0.50 1.64 -1.87"}], "lowest_complexes_found": [{"what": "the reactants' complex", "enthalpy_over_the_free_reactants_at_298_K_kJ_mol": {"ωB97M-V": -152.5, "PW6B95-D3(BJ)": -146.4, "PBE0-D3(BJ)": -152.5, "r²SCAN-D4": -154.0, "range": "7.6 kJ/mol, 5% of their mean size", "signs": "agree"}, "entropy_at_298_K_J_mol_K": -159.5, "parting": ["Sc–Br 2.50 Å, order 0.85", "H–O 1.00 Å, order 0.85"], "forming": ["Sc–O 2.10 Å, order 0.37", "H–Br 2.21 Å, order 0.17"], "charge_on_the_first_reactants_atoms_e": -0.23}]}], "rates": {"°C": [100, 200, 300, 400], "log10_rate_constant_cm3_per_molecule_and_s": {"ωB97M-V": [-9.5, -9.4, -9.5, -9.7], "PW6B95-D3(BJ)": [-9.5, -9.4, -9.6, -10.0], "PBE0-D3(BJ)": [-9.5, -9.4, -9.5, -9.7], "r²SCAN-D4": [-9.5, -9.4, -9.4, -9.4], "CCSD(T)": [-9.5, -9.4, -9.4, -9.5], "range": [0.0, 0.0, 0.2, 0.6]}, "ωB97M-V_log10_chance_per_collision": [0.0, 0.0, -0.1, -0.4], "ωB97M-V_limited_at_300_°C_by": "the reactants' meeting, so this is only a ceiling, and the need to line up can make the real rate far lower", "ωB97M-V_tunnelling_factor_at_the_highest_saddle": [1.0, 1.0, 1.0, 1.0]}, "doubts": ["Some of these results are doubtful; see the notes after them."], "notes_on_the_results": {"doubts": ["Its highest saddle lies below the free reactants in electronic energy, where transition-state theory overstates the rate. No barrier was sought on the way into the complex before it."]}, "run_times": ["search over shapes, conformers and spins, with the learned potential OrbMol-v2, 4 runs (2 to 7 atoms): 14 to 26 s each on 4 vCPUs (AMD EPYC, Intel Xeon).", "ωB97X-D3(BJ) relaxations and vibrations, and single points in four functionals, in PySCF, 2 runs (4 to 7 atoms): 132 to 344 s each on 8 vCPUs (AMD EPYC, Intel Xeon).", "ωB97X-D3(BJ) relaxations and vibrations, and single points in four functionals, in PySCF, 2 runs (2 to 5 atoms): 10 to 63 s each on 4 vCPUs (AMD EPYC).", "search for a reaction's path, with the learned potential OrbMol-v2, 2 runs (9 atoms): 204 to 299 s each on 16 vCPUs (AMD EPYC).", "ωB97X-D3(BJ) saddle search and vibrations, and single points in four functionals, in PySCF (9 atoms): 2,986 s on 8 vCPUs (AMD EPYC).", "ωB97X-D3(BJ) relaxation of a complex, its vibrations, and single points in four functionals, in PySCF (9 atoms): 1,357 s on 8 vCPUs (AMD EPYC).", "CCSD(T) in a triple-zeta basis, and MP2 in that and a quadruple-zeta one, in PySCF (9 atoms): 3,236 s on 32 vCPUs (AMD EPYC).", "CCSD(T) in a triple-zeta basis, and MP2 in that and a quadruple-zeta one, in PySCF (4 atoms): 346 s on 8 vCPUs (AMD EPYC).", "CCSD(T) in a triple-zeta basis, and MP2 in that and a quadruple-zeta one, in PySCF, 2 runs (2 to 5 atoms): 6 to 26 s each on 4 vCPUs (AMD EPYC).", "CCSD(T) in a triple-zeta basis, and MP2 in that and a quadruple-zeta one, in PySCF (7 atoms): 604 s on 16 vCPUs (AMD EPYC)."]}